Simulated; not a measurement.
{"series": "Pairs of Cu on a site of Zn with a defect on a site of Zn in wurtzite ZnO, at the charge -1", "what_changes": "the partner", "about": "These values are gathered from the members' own records, and the series may have further members that aren't given here. A pair of members is compared in the methods that have both. The methods disagree on it if two put it in opposite orders, each by more than any stated margin, and it's otherwise too close to tell if one is within that margin. Signs are counted likewise. A percentage is null where the mean size is within the margin. Agreement between methods doesn't show that they're right.", "quantities": [{"quantity": "the relaxation volume with the Fermi level tied to the valence band's edge, in Å³", "methods_and_checks": ["Plane-wave PAW DFT, from supercells' stresses, with each method on its own lattice. Against measurements, and as a share of their mean size, HSE06 missed the volumes of 12 dopants in Si, Ge, GaAs and diamond by 20% on average, the pressure shifts of 16 levels in Si, Ge, GaAs and InP by 19%, and the traceless dipoles of 6 defects in Si and diamond by 26%, with every clear sign right. Most of those levels' shifts are largely the band's own. No other host was checked, and so no oxide or nitride."], "members": [{"member": "Li on a site of Zn", "HSE06": -3.5, "DD-r²SCAN": -3.5, "r²SCAN": -4.6}, {"member": "Na on a site of Zn", "HSE06": 4.5, "DD-r²SCAN": 4.2, "r²SCAN": 3.5}, {"member": "a vacancy of Zn", "HSE06": 0.5, "DD-r²SCAN": -0.2, "r²SCAN": -1.7}], "agreement": {"margin": 0.7, "all methods": {"on_each_member's_sign": {"agree": 2, "disagree": 0, "too_close_to_tell": 1}, "on_each_pair's_order": {"agree": 3, "disagree": 0}}, "DD-r²SCAN against HSE06": {"on_each_member's_sign": {"agree": 2, "disagree": 0, "too_close_to_tell": 1}, "on_each_pair's_order": {"agree": 3, "disagree": 0}, "mean_difference": -0.333, "mean_absolute_difference_as_percent_of_the_mean_size": 11.8, "mean_absolute_difference_in_changes_between_members_as_percent_of_their_mean_size": 8.8}, "r²SCAN against HSE06": {"on_each_member's_sign": {"agree": 2, "disagree": 0, "too_close_to_tell": 1}, "on_each_pair's_order": {"agree": 3, "disagree": 0}, "mean_difference": -1.43, "mean_absolute_difference_as_percent_of_the_mean_size": 50.6, "mean_absolute_difference_in_changes_between_members_as_percent_of_their_mean_size": 15.0}}}]}